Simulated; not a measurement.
{"material": "amorphous As₂₉Ge₁₂S₃₈.₉Se₂₀.₁", "family": "chalcogenide glasses", "design": {"Ge": 12, "As": 29, "Sb": 0, "Si": 0, "Ga": 0, "chalcogens": {"S": 66, "Se": 34}}, "nominal_atomic_percent": {"As": 29, "Ge": 12, "S": 38.94, "Se": 20.06}, "method": "One small cell of this glass, which a learned potential quenched from the melt. r²SCAN-D3 in the DFT code relaxed the atoms without spin, in a cell whose volume the potential had set, and HSE06 was run on the result. A gap lies between a cell's highest filled and lowest empty levels at Γ. The gap without tail states leaves about four orbitals per hundred atoms out of each band. The formation energy is from the elements' crystals, with no correction. The quench is many orders of magnitude faster than any real melt's, and the glass has no hydrogen or pores, so a deposited film may be denser or lighter. This composition may crystallise or unmix when it is really melted. In tests r²SCAN-D3 lowered the potential's resting cells by 20 to 75 meV/atom, so the potential's structures are approximate.", "check_against_measurements": "None of these values has been checked against measurements.", "atoms_in_the_cell": {"As": 24, "Ge": 10, "S": 32, "Se": 16}, "shows_crystalline_order": false, "formation_energy_ev_per_atom": -0.12, "r2scan_gap_ev": 1.464, "r2scan_gap_without_tail_states_ev": 2.002, "hse06_gap_ev": 1.996, "hse06_gap_without_tail_states_ev": 2.588, "relaxation": {"converged": true, "steps": 14, "energy_change_ev": -1.348, "largest_force_left_ev_per_angstrom": 0.048}, "structure_from_the_learned_potential": {"cubic_cell_side_angstrom": 13.381, "positions_angstrom": {"As": [[0.388, 7.355, 1.465], [0.69, 2.951, 10.615], [3.137, 10.077, 7.185], [6.597, 6.473, 10.026], [8.491, 11.762, 6.309], [1.719, 7.384, 12.676], [6.623, 12.999, 5.099], [13.117, 5.425, 4.036], [10.091, 13.019, 4.874], [12.274, 7.913, 10.935], [8.088, 0.574, 11.823], [4.648, 1.972, 11.402], [11.375, 9.657, 7.758], [4.432, 10.006, 11.909], [0.181, 10.538, 0.344], [2.924, 13.192, 8.006], [1.768, 8.949, 2.864], [2.917, 7.382, 4.471], [12.103, 3.009, 8.926], [3.338, 5.068, 10.188], [11.989, 3.761, 5.609], [9.706, 5.952, 13.301], [8.551, 3.771, 5.003], [10.01, 1.359, 7.058]], "Ge": [[5.489, 10.397, 0.711], [8.314, 5.76, 2.751], [3.479, 13.092, 0.3], [3.132, 4.053, 3.796], [4.279, 1.93, 5.41], [13.328, 0.562, 12.876], [5.657, 8.596, 9.145], [10.342, 2.55, 12.373], [7.93, 8.76, 1.045], [8.584, 8.329, 7.812]], "S": [[10.688, 11.231, 3.368], [1.538, 0.527, 1.078], [0.178, 6.153, 11.58], [13.254, 4.21, 7.413], [12.181, 8.831, 0.88], [1.161, 6.374, 5.506], [9.746, 4.082, 3.101], [7.64, 10.988, 0.85], [8.388, 6.269, 8.646], [6.983, 5.358, 4.483], [5.058, 1.303, 0.144], [12.088, 0.976, 7.853], [0.768, 0.708, 10.798], [7.639, 5.32, 0.672], [10.139, 0.957, 10.828], [2.455, 3.168, 9.231], [6.185, 1.404, 6.447], [3.563, 5.988, 2.807], [4.622, 11.727, 7.672], [4.326, 4.144, 12.021], [5.747, 8.276, 1.386], [4.512, 2.382, 3.225], [6.278, 10.187, 10.628], [6.562, 8.987, 7.14], [12.299, 2.498, 0.081], [8.655, 1.824, 0.269], [3.427, 8.626, 8.933], [10.119, 8.541, 6.207], [12.709, 11.488, 3.418], [8.862, 13.093, 8.079], [3.51, 3.942, 6.008], [4.114, 11.651, 1.926]], "Se": [[5.175, 5.148, 8.646], [9.599, 9.736, 9.407], [2.532, 0.358, 5.688], [9.174, 7.968, 2.905], [0.096, 9.66, 4.448], [11.888, 12.058, 12.929], [1.319, 11.395, 8.077], [3.35, 12.113, 11.525], [9.886, 4.627, 11.297], [12.664, 7.746, 8.576], [10.097, 5.039, 6.359], [8.931, 8.04, 12.38], [8.262, 0.56, 3.625], [6.883, 2.177, 10.486], [0.911, 3.5, 3.154], [0.821, 9.43, 11.551]]}}, "structure_relaxed_by_dft": {"cubic_cell_side_angstrom": 13.381, "positions_angstrom": {"As": [[0.605, 7.344, 1.424], [0.611, 2.984, 10.446], [3.158, 9.954, 7.254], [6.546, 6.311, 10.157], [8.343, 11.882, 6.294], [1.804, 7.221, 12.599], [6.405, 13.007, 5.093], [13.001, 5.581, 3.981], [9.913, 0.092, 5.18], [12.563, 8.447, 11.008], [7.964, 0.6, 11.914], [4.658, 2.084, 11.348], [11.408, 9.932, 7.828], [4.537, 10.084, 11.885], [0.19, 10.708, 0.849], [3.072, 13.11, 7.956], [2.08, 8.956, 2.646], [2.979, 7.343, 4.334], [12.007, 3.125, 8.8], [3.305, 4.994, 10.046], [11.9, 3.991, 5.582], [9.53, 5.756, 0.054], [8.645, 3.667, 5.041], [9.555, 1.47, 7.32]], "Ge": [[5.681, 10.504, 0.633], [8.174, 5.559, 2.757], [3.622, 13.167, 0.173], [2.938, 3.985, 3.702], [4.037, 1.882, 5.399], [0.017, 0.532, 12.788], [5.73, 8.465, 9.204], [10.34, 2.375, 12.484], [7.967, 8.641, 1.035], [8.722, 8.326, 8.041]], "S": [[10.744, 11.042, 3.149], [1.642, 0.544, 0.966], [13.336, 6.369, 11.557], [13.282, 4.233, 7.327], [12.353, 8.819, 0.926], [1.194, 6.449, 5.382], [9.766, 4.001, 3.05], [7.886, 10.882, 0.855], [8.468, 6.289, 8.983], [6.873, 4.979, 4.448], [5.162, 1.408, 0.073], [11.768, 1.123, 7.772], [0.631, 0.724, 10.656], [7.388, 5.216, 0.716], [10.032, 0.844, 10.9], [2.403, 3.136, 9.077], [5.902, 1.362, 6.51], [3.617, 5.872, 2.712], [4.721, 11.554, 7.627], [4.119, 4.198, 12.006], [5.737, 8.353, 1.271], [4.17, 2.196, 3.174], [6.377, 10.117, 10.626], [6.722, 8.891, 7.259], [12.362, 2.417, 0.059], [8.7, 1.688, 0.414], [3.533, 8.439, 8.944], [10.238, 8.554, 6.435], [12.637, 11.49, 3.073], [8.551, 13.02, 8.218], [3.319, 3.941, 5.897], [4.326, 11.833, 1.822]], "Se": [[5.268, 4.938, 8.611], [9.681, 9.908, 9.527], [2.384, 0.227, 5.705], [9.097, 7.765, 2.931], [0.479, 9.8, 4.216], [12.029, 11.967, 12.899], [1.446, 11.332, 8.271], [3.473, 12.2, 11.411], [9.891, 4.48, 11.439], [12.917, 8.202, 8.651], [9.987, 5.275, 6.269], [8.956, 7.851, 12.39], [8.094, 0.617, 3.689], [6.937, 2.335, 10.572], [0.721, 3.605, 3.032], [1.342, 9.401, 11.697]]}}, "run_times": ["a learned potential's quench at 0.5 K/ps in LAMMPS, 4 melts to a run, 4 runs (399 to 401 atoms): 5,094 to 5,862 s each on 4 vCPUs (AMD EPYC).", "a learned potential's quench of 6 small cells in LAMMPS (82 atoms): 214 s on 4 vCPUs (AMD EPYC).", "r²SCAN-D3 relaxation, 6 runs (77 to 83 atoms): 90 to 274 s each on 16 vCPUs (AMD EPYC, Intel Xeon).", "r²SCAN-D3 single point, 6 runs (77 to 83 atoms): 8 to 18 s each on 16 vCPUs (AMD EPYC, Intel Xeon).", "HSE06 single point, 6 runs (77 to 83 atoms): 21 to 28 s each on 16 vCPUs (AMD EPYC)."]}